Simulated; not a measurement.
{"property": "nucleation of a metal on a surface: a small cluster", "metal": "Pt", "atoms": 2, "substrate": "4H-SiC(0001), with one H on each top Si atom", "series": ["Pt clusters on 4H-SiC(0001), with one H on each top Si atom, by the number of atoms", "Clusters of 2 atoms on 4H-SiC(0001), with one H on each top Si atom, by the metal", "Clusters of 2 Pt atoms, by the substrate"], "slab": "The slab was cut from the bulk crystal, with 4 bilayers and an H-capped back. The lowest bilayer and its H are held. Its cell has 120 atoms. It ends on a hexagonally stacked bilayer, which is one of this polytype's two sorts of terrace.", "method": "Plane-wave PAW DFT, with a dipole correction, a 2×2 k-mesh and 0.03 eV of Gaussian smearing, from which the energies are extrapolated to none. r²SCAN+rVV10 (cutoff 570 eV) chose the structures. PBEsol (510 eV) and rev-vdW-DF2 (510 eV) relaxed those again wherever they give a value, with no wider search. All are on r²SCAN+rVV10's lattice. HSE06+D3(BJ) (510 eV) gives single points on r²SCAN+rVV10's structures. In the DFT code each final energy had a search for lower electronic states with collinear spins, which doesn't try every magnetic order. There is no spin–orbit, zero-point or thermal term, and no vibrations were calculated. The free atom is in each method's lowest state, which needn't be the real atom's.", "search": "The learned potentials PET-MAD-S v1.6.0 and PET-OMat-S v1.0.0 (with D3) and a third one relaxed 430 random, grown and altered starts, and any that split or came within 4.3 Å of its periodic image was dropped. r²SCAN+rVV10 at 450 eV on a 1×1 k-mesh shifted off Γ began to relax 8 of their low structures, and went on with 4, of which 2 had the full settings. A potential also chose some of the relaxations' steps, but every structure here ends on DFT's own forces (at most 0.06 eV/Å, or 0.08 in the other relaxed methods).", "definitions": "On the learned potentials most of this metal's clusters break bonds of this surface, so flat and heaped ones aren't compared. The energies are of the lowest structure that was met by relaxing clusters onto the surface, and include any reaction, so the binding against free atoms is only a lower bound. A positive binding is a gain.", "known_errors": "This method missed our own marks against measurements. In r²SCAN+rVV10, dimers' binding on metals had a median error of 47% (0.09 eV; always guessing the measured median gives 34%), too strong in 6 of 14, with the right sign in 10 of 11 changes over 0.1 eV. Lone atoms' binding, nearly all on metals, had a median error of 26% (0.53 eV; always guessing the measured median gives 15%), too strong in 21 of 26, with the right sign in 48 of 62 changes over 0.1 eV. Whether the flat cluster of six is the lower gave the observed wetting in 50 of 59 pairs, and wrongly said 'wets' in 9 and 'does not wet' in 0, while guessing that metals alone are wetted gets 50. No nitride, silica or passivated face was among these. A search of twice the effort from another seed, on 5 random pairs of this sort, ended over 0.1 eV lower for 3 of 10 structures and as much higher for 1 (by at most 0.6 eV, or 4% of that one's binding against free atoms).", "doubts": ["Some of these results are doubtful; see the notes after them."], "energies_eV": {"binding per atom, against lone adatoms": {"r²SCAN+rVV10": 0.44, "PBEsol": 0.38, "rev-vdW-DF2": 0.4, "HSE06+D3(BJ)": 0.36}, "energy per atom over the bulk metal": {"r²SCAN+rVV10": 1.4, "PBEsol": 1.27, "rev-vdW-DF2": 1.31}, "binding per atom, against free atoms": {"r²SCAN+rVV10": 4.71, "PBEsol": 5.15, "rev-vdW-DF2": 4.59, "HSE06+D3(BJ)": 4.44}}, "agreement_on_the_sign": {"binding per atom, against lone adatoms": "all 4 methods agree"}, "structures_in_r²SCAN+rVV10": {"surface_cell_ang": [[10.65, 0.0], [-5.33, 9.22]], "lowest": {"shape": "a line", "distances_between_neighbours_ang": [2.61], "each_atom's_nearest_in_the_slab_ang": ["H 1.56, Si 2.20", "H 1.55, Si 2.29"], "heights_over_the_clean_slab's_highest_atom_but_H_ang": [2.2, 2.02], "slab_bonds_parted": {"H–Si": 2}, "largest_move_of_a_slab_atom_but_H_ang": 0.1, "bader_charge_e": -1.29, "atoms'_Hirshfeld_moments_muB": [0.0, 0.0], "moment_of_the_cell_muB": 0.0, "highest_filled_and_lowest_empty_level_on_the_mesh_from_the_vacuum_eV": [-5.68, -3.36], "binding_within_the_cluster_lifted_off_and_frozen_eV": 3.0, "binding_of_that_frozen_cluster_to_the_slab_eV": 6.42, "distance_to_its_periodic_image_ang": 8.1, "atoms_from_its_middle_ang": ["Pt 0.75 1.07 0.09", "Pt -0.75 -1.07 -0.09"], "nearest_slab_atoms_ang": ["H -2.02 -0.43 0.52", "H 1.81 2.19 0.29", "H 0.92 -1.82 -0.60", "Si 1.10 1.25 -2.07", "Si -1.48 -0.33 -2.13", "H -1.54 -3.34 -0.62", "Si 1.07 -1.81 -2.18", "H -1.55 2.86 -0.60", "C 0.25 -0.27 -2.83", "Si -1.55 -3.36 -2.13", "C -2.44 -1.83 -2.75", "C 0.23 2.80 -2.73"]}}, "states_in_HSE06+D3(BJ)": {"lowest": {"moment_of_the_cell_muB": 0.0, "highest_filled_and_lowest_empty_level_on_the_mesh_from_the_vacuum_eV": [-6.17, -3.11]}, "clean slab": {"band_edges_from_the_vacuum_on_a_3x3_mesh_through_Gamma_eV": [-6.5, -3.08]}}, "lone_adatom": {"binding_against_the_free_atom_eV": {"r²SCAN+rVV10": 4.27, "PBEsol": 4.76, "rev-vdW-DF2": 4.2, "HSE06+D3(BJ)": 4.08}, "in_r²SCAN+rVV10": {"each_atom's_nearest_in_the_slab_ang": ["H 1.55, Si 2.24"], "heights_over_the_clean_slab's_highest_atom_but_H_ang": [2.03], "slab_bonds_parted": {"H–Si": 1}, "largest_move_of_a_slab_atom_but_H_ang": 0.1, "bader_charge_e": -0.65, "atoms'_Hirshfeld_moments_muB": [0.0], "moment_of_the_cell_muB": 0.0, "highest_filled_and_lowest_empty_level_on_the_mesh_from_the_vacuum_eV": [-5.83, -3.33]}}, "free_atom's_unpaired_electrons": {"r²SCAN+rVV10": 2.0, "PBEsol": 2.0, "rev-vdW-DF2": 2.0, "HSE06+D3(BJ)": 2.0}, "bulk_metal_cohesive_energy_eV": {"r²SCAN+rVV10": 6.11, "PBEsol": 6.41, "rev-vdW-DF2": 5.9}, "clean_slab_in_r²SCAN+rVV10": {"band_edges_from_the_vacuum_on_a_3x3_mesh_through_Gamma_eV": [-6.13, -3.29]}, "notes_on_the_results": {"doubts": ["On the learned potentials, bonds of the slab parted under 100% of the clusters of four that were let down on it. Such structures are many, so a lower one may well have been missed, for the lone adatom too.", "The program questioned the state or energy of the free atom in PBEsol (fractionally_occupied_shell) and the free atom in rev-vdW-DF2 (fractionally_occupied_shell)."]}, "run_times": ["relaxations with a learned potential, and not DFT, 3 runs (121 to 122 atoms): 4 to 11 s each on one shared H100.", "search for a cluster's structures on the learned potential PET-MAD-S v1.6.0, 2 runs (121 to 122 atoms): 490 to 606 s each on 8 vCPUs (AMD EPYC, Intel Xeon).", "search for a cluster's structures on the learned potential PET-OMat-S v1.0.0, 2 runs (121 to 122 atoms): 408 to 541 s each on 8 vCPUs (AMD EPYC, Intel Xeon).", "r²SCAN+rVV10 points of a first look at a cluster, in the DFT code, 8 runs (121 to 122 atoms): 67 to 344 s each on 8 vCPUs (AMD EPYC, AMD EPYC 9755, Intel Xeon).", "r²SCAN+rVV10 points of a first look at a cluster (first steps chosen on PET-MAD-S v1.6.0, corrected to them), in the DFT code, 3 runs (121 to 122 atoms): 120 to 156 s each on 8 vCPUs (AMD EPYC, Intel Xeon).", "r²SCAN+rVV10 points of a first look at a cluster (first steps chosen on PET-OMat-S v1.0.0, corrected to them), in the DFT code, 3 runs (121 to 122 atoms): 129 to 179 s each on 8 vCPUs (AMD EPYC 9755, Intel Xeon).", "r²SCAN+rVV10 points that relax a cluster, in the DFT code, 4 runs (121 to 122 atoms): 25 to 186 s each on 8 vCPUs (AMD EPYC, AMD EPYC 9755, Intel Xeon).", "r²SCAN+rVV10 points that relax a cluster (first steps chosen on PET-OMat-S v1.0.0, corrected to them), in the DFT code, 2 runs (121 to 122 atoms): 29 to 60 s each on 8 vCPUs (AMD EPYC, AMD EPYC 9755).", "r²SCAN+rVV10 points that relax a cluster, with the search for lower states, in the DFT code (122 atoms): 486 s on 16 vCPUs (Intel Xeon).", "r²SCAN+rVV10 points that relax a cluster, with the search for lower states (first steps chosen on PET-OMat-S v1.0.0, corrected to them), in the DFT code, 2 runs (121 to 122 atoms): 283 to 308 s each on 16 vCPUs (Intel Xeon).", "PBEsol points that relax a cluster, with the search for lower states, in the DFT code (122 atoms): 249 s on 16 vCPUs (Intel Xeon).", "rev-vdW-DF2 points that relax a cluster, with the search for lower states, in the DFT code (122 atoms): 187 s on 16 vCPUs (AMD EPYC 9755).", "HSE06+D3(BJ) single point of a cluster on its slab, with the search for lower states, in the DFT code, 2 runs (121 to 122 atoms): 893 to 1,262 s each on 32 vCPUs (AMD EPYC, AMD EPYC 9755).", "r²SCAN+rVV10 single points of a cluster lifted off its slab, with the search for lower states, in the DFT code (2 atoms): 171 s on 8 vCPUs (AMD EPYC).", "r²SCAN+rVV10 relaxation of a clean slab (120 atoms): 79 s on 16 vCPUs (AMD EPYC).", "test of whether clusters break a slab's bonds, on the learned potential PET-MAD-S v1.6.0 (124 atoms): 238 s on 4 vCPUs (AMD EPYC).", "test of whether clusters break a slab's bonds, on the learned potential PET-OMat-S v1.0.0 (124 atoms): 156 s on 4 vCPUs (Intel Xeon).", "drawing of a cluster's random starts, 5 runs (121 to 123 atoms): 3 to 4 s each on 4 vCPUs (AMD EPYC, Intel Xeon).", "PBEsol relaxation of a clean slab, 2 runs (120 atoms): 12 to 90 s each on 16 vCPUs (AMD EPYC).", "PBEsol points that relax a cluster, with the search for lower states (first steps chosen on PET-OMat-S v1.0.0, corrected to them), in the DFT code (121 atoms): 146 s on 16 vCPUs (AMD EPYC 9755).", "rev-vdW-DF2 relaxation of a clean slab, 2 runs (120 atoms): 23 to 136 s each on 16 vCPUs (AMD EPYC).", "rev-vdW-DF2 points that relax a cluster, with the search for lower states (first steps chosen on PET-OMat-S v1.0.0, corrected to them), in the DFT code (121 atoms): 213 s on 16 vCPUs (AMD EPYC 9755).", "r²SCAN+rVV10 single point of a clean slab, with the search for lower states, in the DFT code (120 atoms): 90 s on 16 vCPUs (AMD EPYC).", "r²SCAN+rVV10 states of a free atom in the DFT code (1 atoms): 323 s on 8 vCPUs (AMD EPYC).", "r²SCAN+rVV10 relaxation of a bulk metal in the DFT code (1 atoms): 10 s on 8 vCPUs (AMD EPYC).", "r²SCAN+rVV10 single point of a clean slab, for its band edges, in the DFT code (120 atoms): 10 s on one H200.", "PBEsol single point of a clean slab, with the search for lower states, in the DFT code (120 atoms): 57 s on 16 vCPUs (AMD EPYC).", "PBEsol states of a free atom in the DFT code (1 atoms): 22 s on 8 vCPUs (AMD EPYC).", "PBEsol relaxation of a bulk metal in the DFT code (1 atoms): 7 s on 8 vCPUs (AMD EPYC).", "rev-vdW-DF2 single point of a clean slab, with the search for lower states, in the DFT code (120 atoms): 67 s on 16 vCPUs (AMD EPYC).", "rev-vdW-DF2 states of a free atom in the DFT code (1 atoms): 52 s on 8 vCPUs (AMD EPYC).", "rev-vdW-DF2 relaxation of a bulk metal in the DFT code (1 atoms): 14 s on 8 vCPUs (AMD EPYC).", "HSE06+D3(BJ) single point of a clean slab, with the search for lower states, in the DFT code (120 atoms): 38 s on one H200.", "HSE06+D3(BJ) states of a free atom in the DFT code (1 atoms): 70 s on 8 vCPUs (AMD EPYC).", "HSE06+D3(BJ) single point of a clean slab, for its band edges, in the DFT code (120 atoms): 13 s on one H200."]}